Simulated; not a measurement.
{"material": "Cmc2₁ Si₂N₂O(100) on P4₂/mnm Bi₂MgO₆(101)", "family": "junctions of semiconductors and insulators", "design": {"substrate": "Bi2MgO6", "film": "Si2N2O", "fit": 1}, "method": "One abrupt interface between two stoichiometric slabs in vacuum, at 0 K, with the film strained to the substrate. Indices are on the axes of each space group's standard setting. Each crystal was relaxed beforehand in r²SCAN+rVV10 in VASP. The learned potential PET-MAD ranked its faces and endings, and with D3 chose the arrangement, and but for magnetic metals and some other magnets set the film's thinning and inner displacements and each slab's far face, which DFT holds as they are. r²SCAN+rVV10 in our DFT code (PAW, 480 eV, dipole correction) relaxed up to 6 Å on each side of the interface, and the same atoms of each slab alone, for up to three pairs of endings. The values are those of the pair with the highest work of separation less the cost of its two cuts, which is the potential's less what the bare slabs gain in DFT. That pair's bare film is then compared, by its shape, with a table, made once beforehand, of the substrates that this library's calculations relaxed for the same cut of its face. Here the most like of them lies clearly above the lowest in a cell that tiles this one, of those with no more paired anions. So the film is also started from that lowest slab, strained to fit, and relaxed and run in the same way as the search's. It ends 0.40 J/m² lower, so the work of separation, the film's bare levels and the dipole are that film's. The field that carries the film's band edges to the interface in the joined cell is still fitted with the search's own film. Band edges are those of the unstrained bulk crystals in HSE06, plus any spin–orbit shift, lined up by the atoms' potentials in each slab's middle, and followed to the interface along any field there. The spin–orbit shifts of Bi₂MgO₆ are HSE06's own, on that build. They're how far the whole zone's edges move, against the mean potential, when the coupling is turned on.", "check_against_measurements": {"summary": "The valence offsets were compared with published measurements on 103 pairs, whatever face was measured, and the conduction offsets on 40, many of them derived from measured gaps. They were 0.91 and 0.93 eV off (root mean square). Half of the valence offsets were within 0.38 eV, but 19 missed by over 1 eV, and the worst by 3.9 eV. Sorted afterwards, those with a face that is said to be made neutral by a partly filled plane, or with a warning of a field, did no better than predicting no change, and those with a gap of over 6 eV were about 1.2 eV off. The work and the dipole are unchecked. About a fifth of the library was added after this comparison: most of its magnets, ordered alloys and semimetals, every crystal of over 24 atoms, and those with Pr, Nd or a noble gas.", "properties": {"valence offset": {"bar": "missed, with a mean error in a change of 0.92 eV, against a bar of 0.35 and 1.76 for predicting no change", "least_change_taken_as_resolved": "0.95 eV"}, "conduction offset": {"bar": "missed, with a mean error in a change of 0.70 eV, against a bar of 0.35 and 1.42 for predicting no change", "least_change_taken_as_resolved": "0.95 eV"}}}, "warnings": ["Nothing tests how far the two crystals would react in time, or whether this interface could be grown. Other faces, endings or oxygen contents can give very different values."], "caution": "Some of these results are doubtful; see the notes after them.", "substrate": {"formula": "Bi2MgO6", "space_group": "P4_2/mnm", "lattice_lengths_A": [4.826, 4.826, 9.764], "face": "(101)", "cells_in_the_ending": 1, "outer_planes_before_relaxing": "MgO₂, Bi₂O₄ at 1.5 Å, Bi₂O₄ at 3.0 Å (the cut goes through a plane of Mg₂O₄, and leaves it partly filled, with MgO₂)", "on_the_relaxed_bare_face": "each element's outermost atom lies at a depth of 0.0 Å for O, 0.5 Å for Mg and 1.6 Å for Bi", "hse06_gap_eV": 1.1, "r2scan_rvv10_gap_without_spin_orbit_coupling_eV": 0.1, "spin_orbit_coupling_included": true, "bare_ionisation_energy_eV": 8.43, "bare_electron_affinity_eV": 7.33}, "film": {"formula": "Si2N2O", "space_group": "Cmc2_1", "lattice_lengths_A": [8.874, 5.489, 4.849], "face": "(100)", "cells_in_the_ending": 1, "outer_planes_before_relaxing": "O, Si₂ at 1.6 Å, N₂ at 1.9 Å, N₂ at 2.5 Å (the cut goes through a plane of O₂, and leaves it partly filled, with O)", "on_the_relaxed_bare_face": "each element's outermost atom lies at a depth of 0.0 Å for O, 1.2 Å for Si and 1.4 Å for N", "note": "The lattice lengths are the unstrained crystal's, and the bare levels the strained film's.", "hse06_gap_eV": 6.65, "r2scan_rvv10_gap_without_spin_orbit_coupling_eV": 5.54, "spin_orbit_coupling_included": false, "bare_ionisation_energy_eV": 8.04, "bare_electron_affinity_eV": 1.39}, "fit": "2 cells of Si₂N₂O(100) on 1 of Bi₂MgO₆(101), with [001] along [010], in 52.6 Å² and 208 atoms; the film is strained by −0.5% and −0.8% in the plane and +0.3% along its normal", "values": {"valence_offset_eV": 0.24, "conduction_offset_eV": 5.79, "work_of_separation_J_per_m2": 3.28, "shortest_distance_across_A": 1.61, "interface_dipole_eV": -0.15, "alignment": "staggered (type II), with the lower conduction edge in Bi₂MgO₆ and the higher valence edge in Si₂N₂O"}, "standard_errors": {"valence_offset_eV": 0.13, "conduction_offset_eV": 0.13, "interface_dipole_eV": 0.13}, "definitions": {"valence_offset_eV": "The film's valence edge less the substrate's.", "conduction_offset_eV": "The film's conduction edge less the substrate's.", "work_of_separation_J_per_m2": "The energy to part the interface into two relaxed slabs, with the film still strained.", "shortest_distance_across_A": "The shortest distance between an atom of the substrate and one of the film.", "interface_dipole_eV": "How far joining raises the film's levels against the substrate's, from where a common vacuum level puts them.", "standard_errors": "Rough allowances for tied endings, a field in a slab, charge in r²SCAN's bands or a semimetal's gap on the k-mesh. They aren't statistical, and leave out the method's own error."}, "search": ["the learned potential PET-MAD, with D3's dispersion, relaxed 48 placings of 2 pairs of endings, and has a work of separation of 3.71 J/m² for this one, against its own bare slabs", "Bi₂MgO₆ ends, before relaxing and in one cell of its face, in MgO₂, Bi₂O₄ at 1.5 Å, Bi₂O₄ at 3.0 Å (the cut goes through a plane of Mg₂O₄, and leaves it partly filled, with MgO₂)", "Si₂N₂O ends, before relaxing and in one cell of its face, in O, Si₂ at 1.6 Å, N₂ at 1.9 Å, N₂ at 2.5 Å (the cut goes through a plane of O₂, and leaves it partly filled, with O)"], "other_endings": ["with Bi₂MgO₆ ending in Bi₂O₄, Mg₂O₄ at 1.5 Å, Bi₂O₄ at 3.0 Å, the search's own cells rank 0.64 J/m² behind in the same DFT, and that pair was taken no further"], "bonding": "shortest distance across 1.61 Å (Si–O, the film's atom first); contacts within 1.17 times their covalent radii and 0.7 Å of both atoms' shortest: Si–O 3.8 per nm² at 1.61–1.63 Å, O–Mg 1.9 per nm² at 1.96 Å, O–Bi 3.8 per nm² at 2.09–2.28 Å", "structure": {"cell_A": [[4.826, 0.0, 0.0], [0.0, 10.891, 0.0], [0.0, 0.0, 64.0]], "symbols": "O Mg O O O Bi Bi O O O O Bi Bi O O O O Mg Mg O O O O Bi Bi O O O O Bi Bi O O O O Mg Mg O O O O Bi Bi O O O O Bi Bi O O O O Mg Mg O O O O Bi Bi O O O O Bi Bi O O O O Mg Mg O O O O Bi Bi O O O O Bi Bi O O O O Mg Mg O O O O Bi Bi O O O O Bi Bi O O O Mg O O Si Si N N N N Si Si O O Si Si N N N N Si Si O O Si Si N N N N Si Si O O Si Si N N N N Si Si O O Si Si N N N N Si Si O O Si Si N N N N Si Si O O Si Si N N N N Si Si O O Si Si N N N N Si Si O O Si Si N N N N Si Si O O Si Si N N N N Si Si O", "substrate_atoms": 108, "positions_from_the_learned_potential_A": [[4.19, 9.28, 7.71], [0.1, 0.23, 8.19], [1.12, 1.88, 7.85], [3.43, 0.87, 9.28], [3.94, 6.31, 9.04], [4.74, 8.21, 9.29], [2.21, 2.67, 9.33], [1.53, 4.6, 9.35], [1.13, 9.97, 9.43], [3.43, 8.84, 10.74], [3.93, 3.34, 10.41], [4.83, 5.26, 10.63], [2.45, 10.69, 10.82], [1.42, 1.64, 10.94], [1.03, 7.15, 10.74], [3.9, 0.51, 12.11], [3.35, 5.9, 12.02], [4.81, 2.37, 12.18], [2.42, 7.76, 12.17], [0.91, 4.22, 12.24], [1.5, 9.62, 12.33], [3.37, 2.98, 13.48], [3.87, 8.43, 13.48], [0.0, 10.31, 13.62], [2.41, 4.87, 13.62], [1.49, 6.75, 13.72], [0.93, 1.31, 13.72], [3.34, 0.06, 14.96], [3.9, 5.51, 14.96], [0.0, 7.39, 15.06], [2.41, 1.95, 15.06], [1.46, 3.83, 15.19], [0.95, 9.28, 15.19], [3.9, 2.62, 16.38], [3.34, 8.07, 16.38], [0.0, 4.48, 16.5], [2.41, 9.92, 16.5], [0.93, 6.33, 16.62], [1.49, 0.88, 16.62], [3.37, 5.12, 17.81], [3.87, 10.57, 17.81], [0.0, 1.56, 17.94], [2.41, 7.0, 17.94], [1.49, 8.89, 18.05], [0.93, 3.44, 18.05], [3.34, 2.2, 19.28], [3.9, 7.65, 19.28], [0.0, 9.53, 19.39], [2.41, 4.09, 19.39], [1.46, 5.97, 19.52], [0.95, 0.52, 19.52], [3.9, 4.76, 20.71], [3.34, 10.21, 20.71], [0.0, 6.61, 20.83], [2.41, 1.17, 20.83], [0.93, 8.47, 20.95], [1.49, 3.02, 20.95], [3.37, 7.26, 22.14], [3.87, 1.81, 22.14], [0.0, 3.7, 22.27], [2.41, 9.14, 22.27], [1.49, 0.14, 22.37], [0.93, 5.58, 22.37], [3.34, 4.34, 23.61], [3.9, 9.78, 23.61], [0.0, 0.78, 23.71], [2.41, 6.22, 23.71], [1.46, 8.11, 23.85], [0.95, 2.66, 23.85], [3.9, 6.9, 25.04], [3.34, 1.45, 25.04], [0.0, 8.75, 25.15], [2.41, 3.31, 25.15], [0.93, 10.61, 25.27], [1.49, 5.16, 25.27], [3.37, 9.4, 26.46], [3.87, 3.95, 26.46], [0.0, 5.84, 26.6], [2.41, 0.39, 26.6], [1.49, 2.28, 26.7], [0.93, 7.72, 26.7], [3.34, 6.48, 27.94], [3.9, 1.03, 27.94], [0.0, 2.92, 28.04], [2.41, 8.36, 28.04], [1.47, 10.23, 28.19], [0.95, 4.8, 28.17], [3.88, 9.05, 29.39], [3.39, 3.62, 29.44], [0.03, 0.02, 29.49], [2.4, 5.43, 29.47], [0.98, 1.85, 29.56], [1.46, 7.27, 29.58], [3.46, 0.69, 30.84], [3.68, 6.18, 30.99], [0.0, 7.97, 30.87], [2.4, 2.54, 30.95], [1.36, 4.38, 30.95], [1.02, 9.79, 31.04], [3.51, 8.79, 32.31], [3.66, 3.31, 32.45], [4.8, 4.96, 32.35], [2.44, 10.6, 32.37], [1.37, 1.46, 32.42], [0.94, 6.84, 32.42], [1.17, 4.11, 33.86], [2.46, 7.53, 33.32], [1.53, 9.22, 33.98], [1.34, 6.52, 56.29], [1.05, 6.81, 54.83], [3.37, 8.43, 54.29], [4.18, 7.0, 54.27], [1.73, 8.39, 54.25], [1.72, 5.7, 53.62], [4.17, 9.76, 53.71], [3.39, 5.81, 53.32], [1.02, 9.63, 53.31], [1.23, 9.22, 51.75], [3.7, 6.12, 51.75], [0.99, 9.58, 50.19], [3.4, 5.78, 50.19], [4.15, 9.72, 49.83], [1.73, 5.64, 49.83], [1.73, 8.37, 49.23], [4.15, 6.99, 49.22], [3.4, 8.51, 48.87], [0.99, 6.86, 48.87], [1.26, 6.51, 47.3], [3.67, 8.85, 47.3], [0.99, 6.86, 45.74], [3.4, 8.51, 45.74], [4.15, 6.99, 45.38], [1.73, 8.37, 45.38], [1.73, 5.64, 44.78], [4.15, 9.72, 44.77], [3.4, 5.78, 44.42], [0.99, 9.58, 44.41], [1.26, 9.24, 42.85], [3.67, 6.13, 42.85], [0.99, 9.58, 41.28], [3.4, 5.78, 41.29], [4.15, 9.72, 40.93], [1.73, 5.64, 40.92], [1.73, 8.37, 40.32], [4.15, 6.99, 40.32], [3.4, 8.51, 39.96], [0.99, 6.86, 39.96], [1.29, 6.49, 38.43], [3.69, 8.87, 38.42], [1.04, 6.84, 36.87], [3.47, 8.49, 36.85], [4.19, 6.97, 36.54], [1.79, 8.33, 36.5], [1.79, 5.63, 35.95], [4.23, 9.67, 35.88], [3.45, 5.74, 35.57], [1.07, 9.55, 35.5], [3.62, 6.1, 33.99], [1.34, 1.07, 56.29], [1.05, 1.36, 54.83], [3.37, 2.98, 54.29], [4.18, 1.55, 54.27], [1.73, 2.94, 54.25], [1.72, 0.25, 53.62], [4.17, 4.31, 53.71], [3.39, 0.37, 53.32], [1.02, 4.19, 53.31], [1.23, 3.77, 51.75], [3.7, 0.67, 51.75], [0.99, 4.13, 50.19], [3.4, 0.34, 50.19], [4.15, 4.27, 49.83], [1.73, 0.2, 49.83], [1.73, 2.92, 49.23], [4.15, 1.55, 49.22], [3.4, 3.06, 48.87], [0.99, 1.41, 48.87], [1.26, 1.07, 47.3], [3.67, 3.41, 47.3], [0.99, 1.41, 45.74], [3.4, 3.06, 45.74], [4.15, 1.55, 45.38], [1.73, 2.92, 45.38], [1.73, 0.2, 44.78], [4.15, 4.27, 44.77], [3.4, 0.34, 44.42], [0.99, 4.13, 44.41], [1.26, 3.79, 42.85], [3.67, 0.68, 42.85], [0.99, 4.13, 41.28], [3.4, 0.34, 41.29], [4.15, 4.27, 40.93], [1.73, 0.2, 40.92], [1.73, 2.92, 40.32], [4.15, 1.55, 40.32], [3.4, 3.06, 39.96], [0.99, 1.41, 39.96], [1.25, 1.11, 38.39], [3.63, 3.35, 38.39], [1.03, 1.4, 36.79], [3.44, 3.02, 36.79], [4.19, 1.52, 36.42], [1.78, 2.89, 36.37], [1.8, 0.15, 35.92], [4.2, 4.26, 35.93], [3.46, 0.28, 35.46], [1.02, 4.15, 35.46], [3.68, 0.49, 33.88]], "relaxed_positions_A": [[4.19, 9.28, 7.71], [0.1, 0.23, 8.19], [1.12, 1.88, 7.85], [3.43, 0.87, 9.28], [3.94, 6.31, 9.04], [4.74, 8.21, 9.29], [2.21, 2.67, 9.33], [1.53, 4.6, 9.35], [1.13, 9.97, 9.43], [3.43, 8.84, 10.74], [3.93, 3.34, 10.41], [4.83, 5.26, 10.63], [2.45, 10.69, 10.82], [1.42, 1.64, 10.94], [1.03, 7.15, 10.74], [3.9, 0.51, 12.11], [3.35, 5.9, 12.02], [4.81, 2.37, 12.18], [2.42, 7.76, 12.17], [0.91, 4.22, 12.24], [1.5, 9.62, 12.33], [3.37, 2.98, 13.48], [3.87, 8.43, 13.48], [0.0, 10.31, 13.62], [2.41, 4.87, 13.62], [1.49, 6.75, 13.72], [0.93, 1.31, 13.72], [3.34, 0.06, 14.96], [3.9, 5.51, 14.96], [0.0, 7.39, 15.06], [2.41, 1.95, 15.06], [1.46, 3.83, 15.19], [0.95, 9.28, 15.19], [3.9, 2.62, 16.38], [3.34, 8.07, 16.38], [0.0, 4.48, 16.5], [2.41, 9.92, 16.5], [0.93, 6.33, 16.62], [1.49, 0.88, 16.62], [3.37, 5.12, 17.81], [3.87, 10.57, 17.81], [0.0, 1.56, 17.94], [2.41, 7.0, 17.94], [1.49, 8.89, 18.05], [0.93, 3.44, 18.05], [3.34, 2.2, 19.28], [3.9, 7.65, 19.28], [0.0, 9.53, 19.39], [2.41, 4.09, 19.39], [1.46, 5.97, 19.52], [0.95, 0.52, 19.52], [3.9, 4.76, 20.71], [3.34, 10.21, 20.71], [0.0, 6.61, 20.83], [2.41, 1.17, 20.83], [0.93, 8.47, 20.95], [1.49, 3.02, 20.95], [3.37, 7.26, 22.14], [3.87, 1.81, 22.14], [0.0, 3.7, 22.27], [2.41, 9.14, 22.27], [1.49, 0.14, 22.37], [0.93, 5.58, 22.37], [3.34, 4.34, 23.61], [3.9, 9.78, 23.61], [0.0, 0.78, 23.71], [2.41, 6.22, 23.71], [1.46, 8.11, 23.85], [0.95, 2.66, 23.85], [3.9, 6.9, 25.04], [3.34, 1.45, 25.04], [0.0, 8.75, 25.15], [2.41, 3.31, 25.15], [0.93, 10.61, 25.27], [1.49, 5.16, 25.27], [3.37, 9.4, 26.46], [3.87, 3.95, 26.46], [0.0, 5.84, 26.6], [2.41, 0.39, 26.6], [1.49, 2.28, 26.7], [0.93, 7.72, 26.7], [3.34, 6.48, 27.94], [3.9, 1.03, 27.94], [0.0, 2.92, 28.04], [2.41, 8.36, 28.04], [1.46, 10.23, 28.18], [0.95, 4.8, 28.16], [3.88, 9.05, 29.38], [3.39, 3.61, 29.43], [0.03, 0.02, 29.5], [2.4, 5.43, 29.48], [0.99, 1.85, 29.54], [1.45, 7.27, 29.56], [3.44, 0.69, 30.83], [3.71, 6.17, 30.95], [0.0, 7.97, 30.88], [2.39, 2.54, 30.95], [1.35, 4.38, 30.94], [1.03, 9.79, 31.02], [3.49, 8.77, 32.3], [3.68, 3.3, 32.42], [4.8, 4.97, 32.36], [2.43, 10.59, 32.37], [1.35, 1.45, 32.41], [0.98, 6.84, 32.4], [1.18, 4.09, 33.82], [2.45, 7.55, 33.37], [1.49, 9.24, 33.94], [1.35, 6.52, 56.28], [1.06, 6.81, 54.82], [3.39, 8.43, 54.27], [4.2, 7.0, 54.26], [1.75, 8.39, 54.23], [1.74, 5.7, 53.6], [4.18, 9.76, 53.69], [3.4, 5.82, 53.3], [1.03, 9.64, 53.29], [1.24, 9.22, 51.74], [3.71, 6.12, 51.74], [1.01, 9.58, 50.17], [3.42, 5.79, 50.17], [4.16, 9.72, 49.81], [1.75, 5.65, 49.81], [1.75, 8.37, 49.21], [4.16, 7.0, 49.21], [3.42, 8.51, 48.85], [1.01, 6.86, 48.85], [1.27, 6.52, 47.28], [3.68, 8.86, 47.29], [1.01, 6.86, 45.72], [3.42, 8.51, 45.72], [4.16, 7.0, 45.36], [1.75, 8.37, 45.36], [1.75, 5.65, 44.76], [4.16, 9.72, 44.76], [3.42, 5.79, 44.4], [1.01, 9.58, 44.4], [1.27, 9.24, 42.83], [3.68, 6.13, 42.83], [1.01, 9.58, 41.27], [3.42, 5.79, 41.27], [4.16, 9.72, 40.91], [1.75, 5.65, 40.91], [1.75, 8.37, 40.31], [4.16, 7.0, 40.3], [3.42, 8.51, 39.95], [1.01, 6.86, 39.95], [1.31, 6.49, 38.41], [3.7, 8.88, 38.4], [1.04, 6.83, 36.85], [3.47, 8.49, 36.83], [4.2, 6.97, 36.51], [1.8, 8.33, 36.45], [1.79, 5.63, 35.91], [4.22, 9.67, 35.85], [3.46, 5.74, 35.55], [1.07, 9.56, 35.48], [3.63, 6.1, 33.96], [1.35, 1.08, 56.28], [1.06, 1.37, 54.82], [3.39, 2.99, 54.27], [4.2, 1.56, 54.26], [1.75, 2.95, 54.23], [1.74, 0.25, 53.6], [4.18, 4.32, 53.69], [3.4, 0.37, 53.3], [1.03, 4.19, 53.29], [1.24, 3.78, 51.74], [3.71, 0.68, 51.74], [1.01, 4.14, 50.17], [3.42, 0.34, 50.17], [4.16, 4.28, 49.81], [1.75, 0.2, 49.81], [1.75, 2.92, 49.21], [4.16, 1.55, 49.21], [3.42, 3.06, 48.85], [1.01, 1.41, 48.85], [1.27, 1.07, 47.28], [3.68, 3.41, 47.29], [1.01, 1.41, 45.72], [3.42, 3.06, 45.72], [4.16, 1.55, 45.36], [1.75, 2.92, 45.36], [1.75, 0.2, 44.76], [4.16, 4.28, 44.76], [3.42, 0.34, 44.4], [1.01, 4.14, 44.4], [1.27, 3.79, 42.83], [3.68, 0.69, 42.83], [1.01, 4.14, 41.27], [3.42, 0.34, 41.27], [4.16, 4.28, 40.91], [1.75, 0.2, 40.91], [1.75, 2.92, 40.31], [4.16, 1.55, 40.3], [3.42, 3.06, 39.95], [1.01, 1.41, 39.95], [1.27, 1.1, 38.37], [3.66, 3.37, 38.37], [1.04, 1.4, 36.78], [3.44, 3.03, 36.79], [4.2, 1.52, 36.41], [1.79, 2.9, 36.36], [1.8, 0.16, 35.89], [4.2, 4.26, 35.89], [3.46, 0.29, 35.44], [1.03, 4.14, 35.43], [3.68, 0.49, 33.86]], "largest_force_eV_per_A": 0.062}, "notes_on_the_results": {"warnings": ["Bi₂MgO₆'s bare levels, and so the dipole, are those of its partly filled plane, and may be far from a real surface's. So may the line-up, where the crystals hardly bond.", "The slab of Si₂N₂O carries a field, by which its levels are put 0.86 eV higher at the interface than in its middle. The values are less sure for that.", "Alone, the slab of Si₂N₂O has states deep in its gap, as a face that isn't fully reconstructed does. Its bare levels, the dipole and the work may therefore be far from a real surface's, and so may the line-up where the crystals hardly bond.", "The joined cell has rearranged, moving an atom of O in Bi₂MgO₆ by 2.7 Å, and another search could end elsewhere.", "The crystals have begun to react or mix, and the values include that. These atoms have lost at least half of their shortest bonds to their own crystal, and are bonded to the other: 1 O of Bi₂MgO₆ (from Mg to Si).", "Alone, the slab of Si₂N₂O has rearranged, moving an atom of O by 1.6 Å. Its bare levels are that slab's, and the work is measured against it.", "The joined cell is the search's own, and wasn't started again from the lower bare film, so it may not be the lowest. A lower one would have a higher work, and could have another line-up and dipole.", "The comparison with measurements had each search's own bare slabs and joined cell, so it doesn't test a work that is found this way.", "The comparison with measurements had no search of the whole zone, and took every spin–orbit shift from r²SCAN, so it doesn't test how the edges of Bi₂MgO₆ are found here."]}, "run_times": ["structure search with the learned potential PET-MAD and D3 (208 atoms): 710 s on 16 vCPUs (AMD EPYC).", "r²SCAN+rVV10 potentials and edges of a bulk crystal in our DFT code, 2 runs (10 to 18 atoms): 6 to 12 s each on 16 vCPUs (AMD EPYC).", "HSE06 band edges of a bulk crystal in our DFT code, 2 runs (10 to 18 atoms): 7 to 12 s each on 16 vCPUs (AMD EPYC).", "r²SCAN+rVV10 relaxation of a slab in our DFT code, 5 runs (100 to 208 atoms): 56 to 426 s each on 16 vCPUs (AMD EPYC, Intel Xeon).", "r²SCAN+rVV10 single point of a slab in our DFT code, 5 runs (100 to 208 atoms): 82 to 367 s each on 16 vCPUs (AMD EPYC, Intel Xeon).", "r²SCAN+rVV10 relaxation of the film that starts from the table's slab in our DFT code (100 atoms): 238 s on 16 vCPUs (Intel Xeon).", "r²SCAN+rVV10 single point of the film that starts from the table's slab in our DFT code (100 atoms): 115 s on 16 vCPUs (Intel Xeon).", "HSE06 band edges of Bi₂MgO₆, at listed points and over the zone, in our DFT code (18 atoms): 12 s on 16 vCPUs (AMD EPYC).", "HSE06 band edges of Bi₂MgO₆ over the zone, without and with spin–orbit coupling, each started from r²SCAN, in our DFT code (18 atoms): 126 s on 16 vCPUs (Intel Xeon).", "HSE06 band edges of Si₂N₂O, at listed points and over the zone, in our DFT code (10 atoms): 11 s on 16 vCPUs (AMD EPYC)."]}